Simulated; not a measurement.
{"formula": "EuSc3S6", "space_group": "P2_1/m", "property": "magnetic ground state among collinear orders", "method": {"name": "r²SCAN", "program": "dft", "known_error": "On compounds whose moments are Eu's in our tests, it told rightly whether a magnet has a net moment or is an antiferromagnet in 40 of 65, gave a net moment to 25 of the 51 antiferromagnets, and gave moments to all 6 that have no magnetic order. Its competing phases and elements may have used any of our builds. Put on one zero, their energies agreed within 0.13 meV per atom in nine of ten, but about one magnetic run in fifty ended in another state."}, "notes": ["The moments are spins alone, and a site's is that within a sphere whose radius is about 0.4 of its atom's shortest bond.", "A label such as S5 counts that element's sites, in the structure's order.", "r²SCAN can make the volume of a compound of divalent Eu 5% too small.", "r²SCAN can choose the wrong magnetic order in a metal."], "caution": "Some of these results are doubtful; see the notes after them.", "structure": {"cell": {"a": 10.686, "b": 3.793, "c": 10.877, "beta": 109.45}, "sites": [["Eu", "2e", 0.0512, 0.25, 0.1971], ["Sc", "2e", 0.1593, 0.25, 0.5876], ["Sc", "2e", 0.4449, 0.25, 0.3369], ["Sc", "2e", 0.6815, 0.25, -0.0017], ["S", "2e", 0.1272, 0.25, 0.9641], ["S", "2e", 0.391, 0.25, 0.5567], ["S", "2e", 0.474, 0.25, 0.1129], ["S", "2e", 0.7257, 0.25, 0.7656], ["S", "2e", 0.7934, 0.25, 0.2501], ["S", "2e", 0.9188, 0.25, 0.5868]], "relaxed_in": "r²SCAN", "starting_structure": "a guess, made by putting other elements into a known structure and scaling its cell"}, "values": {"magnetic_order": "antiferromagnetic", "kind_of_order_is_decided_in_this_method": false, "net_moment_μB_per_formula_unit": 0.0, "site_moments_μB": {"Eu": [6.4, -6.4], "S5": [0.03, -0.03]}, "list_of_orders": [{"order": "the ground state's order (spins opposed in all of the Eu–Eu pairs at 3.79 Å, half at 4.48 Å, half at 7.28 Å and half at 9.85 Å)", "energy_meV_per_magnetic_atom": -1.0}, {"order": "spins opposed in none of the Eu–Eu pairs at 3.79 Å, none at 4.48 Å, all at 7.28 Å and all at 9.85 Å", "energy_meV_per_magnetic_atom": -0.3}, {"order": "spins opposed in none of the Eu–Eu pairs at 3.79 Å, none at 4.48 Å, none at 7.28 Å and all at 9.85 Å", "energy_meV_per_magnetic_atom": -0.2}, {"order": "parallel spins", "energy_meV_per_magnetic_atom": 0}]}, "ground_state": {"method": "r²SCAN", "program": "dft", "energy_above_hull_meV_per_atom": 53}, "notes_on_the_results": {"notes": ["By their coarse meshes of k-points, the list's energies can be several meV off.", "The magnetic order is undecided, since the lowest states are too close to rank with confidence. One of them has a net moment of 6.2 μB per formula unit, and the values are for another. Spins are opposed in all of the Eu–Eu pairs at 3.79 Å and in half at 4.48 Å. The spins form (010) layers 1.9 Å apart, two up and two down.", "This is the lowest state found from nine collinear starts. The list's distances and energies, per Eu, are from rougher runs with fewer k-points, on the structure relaxed from parallel spins. With the full k-points, and relaxed only where that promised a gain, this state lies 1.0 meV per Eu below parallel spins. Relaxing this order promised next to no gain, so its structure is the one to which the parallel start relaxed. The list leaves out further states, from +0.1 up.", "r²SCAN puts europium's filled 4f states too high, which often closes a gap. In that functional the crystal's electrons nearly fill whole bands, so the real one may well be a semiconductor."]}}